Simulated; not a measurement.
{"formula": "FrK2Ga9", "space_group": "I-4m2", "property": "Bader charges", "method": {"name": "r²SCAN, with Bader's analysis of the density", "program": "our DFT code", "known_error": "In our tests on over 100 crystals, our DFT code's and VASP's mean charges of an element differed by 0.01 e in the median, and by about 0.3 e at most, in perchlorates, where our DFT code's match a calculation with all the electrons."}, "notes": ["Sites are numbered by element in the order of the structure's list, and are given only where an element's atoms differ by 0.05 e or more.", "A Bader charge is not an oxidation state: in a salt it's usually smaller, and in an alloy it also counts how the atoms share the space.", "Our own script averages the atoms' charges, and gives any maximum of the density on a bond between two like atoms of a non-metal or metalloid to those atoms.", "The values leave out spin–orbit coupling.", "The remaining notes are on the crystal's structure and ground state.", "Nearly all the compounds of Fr from which the hull is built are copies of like elements' compounds, so a missing competing phase is likelier than usual."], "caution": "The crystal's structure or ground state is in some doubt; see the notes after the results.", "structure": {"cell": {"a": 6.253, "c": 15.25}, "sites": [["Fr", "2a", 0, 0, 0], ["K", "4f", 0, 0.5, 0.1284], ["Ga", "2b", 0, 0, 0.5], ["Ga", "8i", 0.2064, 0, 0.2248], ["Ga", "8i", 0.3046, 0, 0.3897]], "relaxed_in": "r²SCAN", "starting_structure": "a guess, made by putting other elements into another crystal's structure, with its cell estimated from like compounds, by learned potentials and a fit to DFT's volumes"}, "values": {"mean_charges_e": {"Fr": 0.62, "K": 0.78, "Ga": -0.24}, "charges_of_unlike_sites_e": {"Ga1": -0.2, "Ga2": -0.23, "Ga3": -0.27}, "mean_basin_volumes_Å3": {"Fr": 37.0, "K": 22.0, "Ga": 24.1}}, "ground_state": {"method": "r²SCAN", "program": "our DFT code", "energy_above_hull_meV_per_atom": 13, "magnetic_order": "none"}, "notes_on_the_results": {"notes": ["The remaining notes are on the crystal's structure and ground state.", "In r²SCAN, a gap as narrow as this crystal's is often half the real one, or less."]}, "run_times": {"this_property": ["Our DFT code, r²SCAN single point with Bader charges (12 atoms, 147 k-points): 50 s on 4 vCPUs (Intel Xeon)."]}}